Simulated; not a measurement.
{"material": "F-43m AlAs(110) on P2₁/c Ba₃As₁₄(010)", "family": "junctions of semiconductors and insulators", "design": {"substrate": "Ba3As14", "film": "AlAs", "fit": 1}, "method": "One abrupt interface between two stoichiometric slabs in vacuum, at 0 K, with the film strained to the substrate. Indices are on the axes of each space group's standard setting. Each crystal was relaxed beforehand in r²SCAN+rVV10 in VASP. The learned potential PET-MAD ranked its faces and endings, and with D3 chose the arrangement, and but for magnetic metals and some other magnets set the film's thinning and inner displacements and each slab's far face, which DFT holds as they are. r²SCAN+rVV10 in our DFT code (PAW, 480 eV, dipole correction) relaxed up to 6 Å on each side of the interface, and the same atoms of each slab alone, for up to three pairs of endings. The values are those of the pair with the highest work of separation less the cost of its two cuts, which is the potential's less what the bare slabs gain in DFT. Band edges are those of the unstrained bulk crystals in HSE06, plus any spin–orbit shift from r²SCAN in VASP, lined up by the atoms' potentials in each slab's middle, and followed to the interface along any field there.", "check_against_measurements": {"summary": "The valence offsets were compared with published measurements on 103 pairs, whatever face was measured, and the conduction offsets on 40, many of them derived from measured gaps. They were 0.91 and 0.93 eV off (root mean square). Half of the valence offsets were within 0.38 eV, but 19 missed by over 1 eV, and the worst by 3.9 eV. Sorted afterwards, those with a face that is said to be made neutral by a partly filled plane, or with a warning of a field, did no better than predicting no change, and those with a gap of over 6 eV were about 1.2 eV off. The work and the dipole are unchecked. About a fifth of the library was added after this comparison: most of its magnets, ordered alloys and semimetals, every crystal of over 24 atoms, and those with Pr, Nd or a noble gas.", "properties": {"valence offset": {"bar": "missed, with a mean error in a change of 0.92 eV, against a bar of 0.35 and 1.76 for predicting no change", "least_change_taken_as_resolved": "0.95 eV"}, "conduction offset": {"bar": "missed, with a mean error in a change of 0.70 eV, against a bar of 0.35 and 1.42 for predicting no change", "least_change_taken_as_resolved": "0.95 eV"}}}, "known_limit": "Our DFT code often warns that a k-mesh, which is shifted off Γ, lacks the crystal's symmetry. For 107 bulk crystals with that warning, the HSE06 gaps were within 0.1 eV of VASP's. Its effect on the slabs is untested.", "warnings": ["Only those faces of Ba₃As₁₄ that have small cells were tried, so it may have one of lower energy.", "Nothing tests how far the two crystals would react in time, or whether this interface could be grown. Other faces, endings or oxygen contents can give very different values."], "caution": "Some of these results are doubtful; see the notes after them.", "substrate": {"formula": "Ba3As14", "space_group": "P2_1/c", "lattice_lengths_A": [6.878, 13.681, 12.175], "face": "(010)", "cells_in_the_ending": 1, "outer_planes_before_relaxing": "As, As at 0.8 Å, As at 1.3 Å, BaAs at 1.8 Å (the cut goes through a plane of As₂, and leaves it partly filled, with As)", "on_the_relaxed_bare_face": "each element's outermost atom lies at a depth of 0.0 Å for As and 2.1 Å for Ba", "hse06_gap_eV": 1.76, "r2scan_rvv10_gap_without_spin_orbit_coupling_eV": 1.4, "spin_orbit_coupling_included": true, "bare_ionisation_energy_eV": 5.55, "bare_electron_affinity_eV": 3.79}, "film": {"formula": "AlAs", "space_group": "F-43m", "lattice_lengths_A": [5.667, 5.667, 5.667], "face": "(110)", "cells_in_the_ending": 1, "outer_planes_before_relaxing": "AlAs, AlAs at 2.0 Å", "on_the_relaxed_bare_face": "each element's outermost atom lies at a depth of 0.0 Å for As and 0.7 Å for Al", "note": "The lattice lengths are the unstrained crystal's, and the bare levels the strained film's.", "hse06_gap_eV": 1.98, "r2scan_rvv10_gap_without_spin_orbit_coupling_eV": 1.76, "spin_orbit_coupling_included": true, "bare_ionisation_energy_eV": 5.78, "bare_electron_affinity_eV": 3.8}, "fit": "3 cells of AlAs(110) on 1 of Ba₃As₁₄(010), with [1-1-2] along [100], in 69.2 Å² and 122 atoms; the film is strained by +2.6% and −0.9% in the plane and −0.3% along its normal", "values": {"valence_offset_eV": -0.33, "conduction_offset_eV": -0.11, "work_of_separation_J_per_m2": 0.52, "shortest_distance_across_A": 2.42, "interface_dipole_eV": -0.1, "alignment": "between types I and II, as the two conduction edges are nearly level"}, "standard_errors": {}, "definitions": {"valence_offset_eV": "The film's valence edge less the substrate's.", "conduction_offset_eV": "The film's conduction edge less the substrate's.", "work_of_separation_J_per_m2": "The energy to part the interface into two relaxed slabs, with the film still strained.", "shortest_distance_across_A": "The shortest distance between an atom of the substrate and one of the film.", "interface_dipole_eV": "How far joining raises the film's levels against the substrate's, from where a common vacuum level puts them."}, "search": ["the learned potential PET-MAD, with D3's dispersion, relaxed 32 placings, and has a work of separation of 0.63 J/m² for this one", "Ba₃As₁₄ ends, before relaxing and in one cell of its face, in As, As at 0.8 Å, As at 1.3 Å, BaAs at 1.8 Å (the cut goes through a plane of As₂, and leaves it partly filled, with As)", "AlAs ends, before relaxing and in one cell of its face, in AlAs, AlAs at 2.0 Å"], "other_endings": [], "bonding": "shortest distance across 2.42 Å (As–As, the film's atom first); contacts within 1.17 times their covalent radii and 0.7 Å of both atoms' shortest: As–As 1.4 per nm² at 2.42 Å, Al–As 2.9 per nm² at 2.44–2.59 Å, As–Ba 1.4 per nm² at 3.21 Å", "structure": {"cell_A": [[6.878, 0.0, 0.0], [-0.032, 10.067, 0.0], [0.0, 0.0, 60.48]], "symbols": "As As As Ba As As As As Ba As As As As Ba As As As As As As Ba As As As As Ba As As As As Ba As As As As As As Ba As As As As Ba As As As As Ba As As As As As As Ba As As As As Ba As As As As Ba As As As Al As Al As Al As Al As Al As Al As Al As Al As Al As Al As Al As Al As Al As Al As Al As Al As Al As Al As Al As Al As Al As Al As Al As Al As Al As Al As Al As", "substrate_atoms": 68, "positions_from_the_learned_potential_A": [[1.08, 8.62, 7.43], [2.75, 7.13, 8.38], [1.45, 5.11, 8.81], [1.79, 0.87, 9.59], [6.26, 8.39, 9.06], [6.52, 6.11, 9.98], [2.9, 8.13, 10.63], [6.08, 1.9, 11.33], [3.47, 5.04, 11.46], [0.6, 8.01, 11.28], [3.86, 1.78, 12.17], [0.4, 3.76, 12.46], [0.67, 1.39, 13.31], [4.74, 8.78, 13.49], [5.68, 4.77, 13.91], [4.28, 2.82, 14.34], [2.55, 6.35, 14.39], [6.0, 1.32, 15.16], [0.82, 7.85, 15.2], [2.22, 9.81, 15.64], [1.32, 3.75, 16.06], [4.09, 6.43, 16.24], [3.8, 8.79, 17.12], [0.43, 6.8, 17.38], [4.18, 3.16, 18.15], [0.0, 0.0, 18.19], [2.67, 6.9, 18.24], [6.42, 3.27, 19.01], [3.05, 1.28, 19.27], [2.75, 3.64, 20.15], [5.53, 6.32, 20.33], [4.63, 0.26, 20.75], [6.02, 2.22, 21.19], [0.84, 8.75, 21.23], [4.3, 3.71, 22.0], [2.57, 7.25, 22.04], [1.17, 5.29, 22.48], [2.1, 1.28, 22.9], [6.18, 8.67, 23.08], [6.47, 6.31, 23.96], [2.96, 8.3, 24.22], [6.12, 1.87, 24.99], [3.42, 5.03, 25.04], [0.73, 8.2, 25.08], [3.88, 1.77, 25.85], [0.37, 3.76, 26.11], [0.67, 1.39, 26.99], [4.74, 8.78, 27.17], [5.68, 4.77, 27.59], [4.28, 2.82, 28.03], [2.55, 6.35, 28.07], [6.0, 1.32, 28.84], [0.82, 7.85, 28.89], [2.22, 9.81, 29.32], [1.25, 3.79, 29.65], [4.08, 6.35, 29.93], [3.85, 8.73, 30.76], [0.39, 6.88, 31.06], [3.72, 2.46, 31.72], [6.86, 0.14, 31.74], [2.61, 6.87, 31.89], [5.89, 3.31, 32.39], [3.1, 0.59, 33.23], [2.14, 2.82, 33.63], [5.3, 6.44, 33.6], [5.03, 0.26, 34.71], [5.78, 2.63, 34.71], [3.71, 3.87, 35.11], [3.51, 0.57, 52.37], [1.4, 9.61, 53.05], [0.43, 0.31, 50.94], [4.99, 9.52, 50.83], [3.86, 0.34, 48.83], [1.52, 9.55, 48.87], [0.43, 0.33, 46.86], [4.98, 9.53, 46.86], [3.87, 0.33, 44.86], [1.54, 9.53, 44.86], [0.43, 0.33, 42.86], [4.98, 9.53, 42.86], [3.87, 0.29, 40.86], [1.53, 9.54, 40.83], [0.49, 0.25, 38.75], [5.0, 9.52, 38.82], [3.75, 0.29, 36.91], [1.41, 9.61, 36.56], [5.8, 3.92, 52.37], [3.72, 2.9, 53.05], [2.72, 3.67, 50.94], [0.42, 2.81, 50.83], [6.14, 3.69, 48.83], [3.83, 2.83, 48.87], [2.71, 3.68, 46.86], [0.41, 2.82, 46.86], [6.15, 3.68, 44.86], [3.85, 2.82, 44.86], [2.71, 3.68, 42.86], [0.41, 2.82, 42.86], [6.13, 3.68, 40.91], [3.86, 2.8, 40.9], [2.6, 3.78, 39.07], [0.43, 2.75, 38.94], [6.08, 3.78, 37.17], [3.82, 2.78, 37.26], [1.2, 7.28, 52.37], [6.0, 6.25, 53.05], [5.0, 7.03, 50.94], [2.7, 6.16, 50.83], [1.54, 7.05, 48.83], [6.12, 6.19, 48.87], [4.99, 7.04, 46.86], [2.7, 6.17, 46.86], [1.55, 7.04, 44.86], [6.14, 6.17, 44.86], [4.99, 7.04, 42.86], [2.7, 6.17, 42.86], [1.55, 7.08, 40.92], [6.15, 6.17, 40.85], [5.04, 7.05, 38.84], [2.73, 6.23, 38.9], [1.29, 7.33, 37.33], [6.11, 6.2, 36.74]], "relaxed_positions_A": [[1.08, 8.62, 7.43], [2.75, 7.13, 8.38], [1.45, 5.11, 8.81], [1.79, 0.87, 9.59], [6.26, 8.39, 9.06], [6.52, 6.11, 9.98], [2.9, 8.13, 10.63], [6.08, 1.9, 11.33], [3.47, 5.04, 11.46], [0.6, 8.01, 11.28], [3.86, 1.78, 12.17], [0.4, 3.76, 12.46], [0.67, 1.39, 13.31], [4.74, 8.78, 13.49], [5.68, 4.77, 13.91], [4.28, 2.82, 14.34], [2.55, 6.35, 14.39], [6.0, 1.32, 15.16], [0.82, 7.85, 15.2], [2.22, 9.81, 15.64], [1.32, 3.75, 16.06], [4.09, 6.43, 16.24], [3.8, 8.79, 17.12], [0.43, 6.8, 17.38], [4.18, 3.16, 18.15], [0.0, 0.0, 18.19], [2.67, 6.9, 18.24], [6.42, 3.27, 19.01], [3.05, 1.28, 19.27], [2.75, 3.64, 20.15], [5.53, 6.32, 20.33], [4.63, 0.26, 20.75], [6.02, 2.22, 21.19], [0.84, 8.75, 21.23], [4.3, 3.71, 22.0], [2.57, 7.25, 22.04], [1.17, 5.29, 22.48], [2.1, 1.28, 22.9], [6.18, 8.67, 23.08], [6.47, 6.31, 23.96], [2.96, 8.3, 24.22], [6.12, 1.87, 24.99], [3.42, 5.03, 25.04], [0.73, 8.2, 25.08], [3.88, 1.77, 25.85], [0.37, 3.76, 26.11], [0.67, 1.39, 26.99], [4.74, 8.78, 27.17], [5.68, 4.77, 27.59], [4.28, 2.82, 28.03], [2.55, 6.35, 28.07], [6.0, 1.32, 28.84], [0.82, 7.85, 28.89], [2.22, 9.81, 29.32], [1.27, 3.8, 29.75], [4.07, 6.34, 29.91], [3.81, 8.7, 30.77], [0.39, 6.94, 31.07], [3.76, 2.31, 31.72], [6.76, 0.28, 32.1], [2.61, 6.85, 31.88], [5.81, 3.54, 32.2], [3.14, 0.33, 33.22], [2.19, 2.61, 33.59], [5.32, 6.42, 33.7], [4.79, -0.59, 34.68], [5.83, 2.92, 34.55], [3.63, 3.89, 35.06], [3.56, 0.64, 52.33], [1.45, 9.68, 53.0], [0.49, 0.39, 50.9], [5.04, 9.59, 50.79], [3.91, 0.41, 48.79], [1.57, 9.62, 48.83], [0.48, 0.4, 46.82], [5.03, 9.6, 46.82], [3.92, 0.4, 44.82], [1.59, 9.6, 44.82], [0.48, 0.4, 42.82], [5.03, 9.6, 42.82], [3.91, 0.39, 40.81], [1.57, 9.63, 40.8], [0.51, 0.37, 38.72], [5.03, 9.62, 38.81], [3.82, 0.22, 36.77], [1.42, 9.72, 36.58], [5.85, 4.0, 52.33], [3.77, 2.97, 53.0], [2.77, 3.74, 50.9], [0.47, 2.88, 50.79], [6.19, 3.77, 48.79], [3.88, 2.91, 48.83], [2.76, 3.75, 46.82], [0.46, 2.89, 46.82], [6.2, 3.75, 44.82], [3.9, 2.89, 44.82], [2.76, 3.75, 42.82], [0.46, 2.89, 42.82], [6.22, 3.76, 40.81], [3.92, 2.89, 40.85], [2.72, 3.8, 38.93], [0.49, 2.87, 38.81], [6.21, 3.91, 36.92], [4.01, 2.74, 37.15], [1.25, 7.35, 52.33], [6.05, 6.33, 53.0], [5.05, 7.1, 50.9], [2.75, 6.23, 50.79], [1.59, 7.12, 48.79], [6.17, 6.26, 48.83], [5.04, 7.11, 46.82], [2.75, 6.25, 46.82], [1.6, 7.11, 44.82], [6.19, 6.25, 44.82], [5.04, 7.11, 42.82], [2.75, 6.25, 42.82], [1.61, 7.14, 40.84], [6.2, 6.25, 40.83], [5.09, 7.16, 38.83], [2.8, 6.27, 38.84], [1.36, 7.44, 37.27], [6.16, 6.34, 36.8]], "largest_force_eV_per_A": 0.059}, "notes_on_the_results": {"warnings": ["Ba₃As₁₄'s bare levels, and so the dipole, are those of its partly filled plane, and may be far from a real surface's. So may the line-up, where the crystals hardly bond.", "The joined cell has rearranged, moving an atom of As in Ba₃As₁₄ by 1.2 Å, and another search could end elsewhere.", "The crystals have begun to react or mix, and the values include that. These atoms have lost at least half of their shortest bonds to their own crystal, and are bonded to the other: 1 As of Ba₃As₁₄ (from As to Al)."]}, "run_times": ["structure search with the learned potential PET-MAD and D3 (122 atoms): 170 s on 16 vCPUs (AMD EPYC).", "r²SCAN+rVV10 potentials and edges of a bulk crystal in our DFT code, 2 runs (2 to 34 atoms): 4 to 16 s each on 16 vCPUs (AMD EPYC).", "HSE06 band edges of a bulk crystal in our DFT code (34 atoms): 66 s on 60 vCPUs (Intel Xeon).", "HSE06 band edges of a bulk crystal in our DFT code (2 atoms): 6 s on 16 vCPUs (AMD EPYC).", "r²SCAN+rVV10 relaxation of a slab in our DFT code, 3 runs (54 to 122 atoms): 18 to 279 s each on 16 vCPUs (AMD EPYC).", "r²SCAN+rVV10 single point of a slab in our DFT code, 3 runs (54 to 122 atoms): 17 to 106 s each on 16 vCPUs (AMD EPYC, Intel Xeon)."]}